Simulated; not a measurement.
{"property": "how strain changes a point defect's energies", "host": "zinc-blende BAs", "formula": "BAs", "defect": "Sc on a site of B", "symbol": "Sc_B", "method": "Plane-wave PAW DFT, in a supercell of 256 sites with one k-point away from Γ, Gaussian smearing of 0.01 eV and no symmetry, at 0 K and without vibrations, dispersion or spin–orbit coupling. Each charge starts from its own lowest site, structure and spin, which a search of many sites, rebonded shapes and random moves had found in r²SCAN and HSE06, without strain. Other low shapes or spins were tried again here, and any that came lower was taken. HSE06 relaxed the atoms to 0.005 eV/Å without strain, and to 0.01 at each strain of the series. DD-r²SCAN and r²SCAN each moved the atoms again, without strain. Each method has its own lattice and elastic constants, and its cutoff's middle is 390 eV in HSE06, 450 eV in DD-r²SCAN and 450 eV in r²SCAN. DD-r²SCAN is a dielectric-dependent global hybrid on r²SCAN, whose 10.7% of exact exchange is the inverse of r²SCAN's optical permittivity. G₀W₀ gives only the slope of the host's gap, on r²SCAN's orbitals and lattice and among 6×6×6 k-points. Each relaxed cell was searched for lower electronic states, with an open shell's net spin held. A strained one starts from the unstrained structure and magnetic order, so another form may come lower under strain. Dipoles come from the stress less the perfect supercell's, averaged over the defect's own symmetry. Charged formation energies have Kumagai and Oba's correction, with r²SCAN's static permittivity and its slope in the strain. Their dipoles take the band edge's own slope, in place of the program's estimated offset.", "known_error": "Against measurements, and as a share of their mean size, HSE06 missed the volumes of 12 dopants in Si, Ge, GaAs and diamond by 20% on average, the pressure shifts of 16 levels in Si, Ge, GaAs and InP by 19%, and the traceless dipoles of 6 defects in Si and diamond by 26%, with every clear sign right. Most of those levels' shifts are largely the band's own. No other host was checked, and so no oxide or nitride.", "definitions": "Strain and stress are positive in tension. The conventional cell's a lies along x and its b in the plane of x and y, and tensors are listed as xx, yy, zz, yz, xz and xy. The elastic dipole is minus the formation energy's slope in the strain, with the atoms' chemical potentials fixed. The relaxation volume is that energy's slope in the pressure, where 1 Å³ is 6.24 meV/GPa. It's the crystal's change of volume at a fixed number of sites. An atom's listed neighbours are only its nearest, and may leave out bonds that are over about a tenth longer. A charged defect's values depend on where its electrons go, and have the Fermi level tied to the valence band's top unless they name the conduction band. Where a strain splits either edge, dipoles and slopes take its mean, while the series takes the highest valence state and the lowest conduction one. Under biaxial strain the crystal is a film on the named plane with a free face, and under uniaxial stress a bar along the named direction with free sides, both by linear elasticity. Slopes are for the printed orientation under each equivalent plane or direction. The series takes at each sign the one that lowers the energy most, as if the defect could turn. Each charge is oriented and turned by itself, so the difference of two charges' printed slopes needn't be a level's.", "notes": [], "host_crystal": {"space_group": "F-43m", "a_b_c_Å": {"HSE06": [4.771, 4.771, 4.771], "DD-r²SCAN": [4.773, 4.773, 4.773], "r²SCAN": [4.785, 4.785, 4.785]}, "volume_per_atom_Å3": {"HSE06": 13.58, "DD-r²SCAN": 13.6, "r²SCAN": 13.69}, "bulk_modulus_GPa": {"HSE06": 146, "DD-r²SCAN": 145, "r²SCAN": 140}, "elastic_constants_in_HSE06_GPa": {"C11": 296, "C12": 71, "C44": 160}, "band_gap_eV": {"HSE06": 1.82, "DD-r²SCAN": 1.87, "r²SCAN": 1.38}, "gap_under_pressure_meV_per_GPa": {"HSE06": -6.7, "DD-r²SCAN": -6.5, "r²SCAN": -7.0, "G₀W₀": -5.5}, "dipole_to_add_per_unit_charge_for_the_conduction_band_in_HSE06_eV": [-1.0, -1.0, -1.0, 0.0, 0.0, 0.0]}, "states": [{"charge": 1, "net_spin_μB": 1, "structure_in_HSE06": {"point_group_within_0.04_Å": "3m", "in_words": "One Sc lies between the sites, with 3 B at 2.37 Å, 3 As at 2.42 Å and 3 As at 2.76 Å. A site of B, which in the perfect crystal has 4 neighbours at a mean 2.07 Å, is empty, with 1 As at 2.06 Å and 3 As at 2.30 to 2.31 Å from its middle. The largest moments, in μB, are 0.37 on As.", "nearest_atoms_Å": ["Sc -0.46 -0.46 -0.46", "As 1.64 1.65 1.64", "As 1.92 -0.80 -0.80", "As -0.80 1.92 -0.80", "As -0.80 -0.80 1.92", "B 0.53 -1.98 -1.98", "B -1.98 0.53 -1.98", "B -1.98 -1.98 0.53", "As -0.73 -0.73 -3.19", "As -0.73 -3.19 -0.73", "As -3.19 -0.73 -0.73"]}, "Bader_charges_and_volumes_in_HSE06": "Sc +1.55 e and 9.3 Å³; the perfect host's As -0.20 e and 18.5 Å³; the perfect host's B +0.20 e and 8.7 Å³", "elastic_dipole_eV": {"HSE06": [18.2, 18.2, 18.2, -5.3, -5.3, -5.3], "DD-r²SCAN": [18.5, 18.5, 18.5, -5.3, -5.3, -5.3], "r²SCAN": [17.9, 17.9, 17.9, -5.4, -5.4, -5.4]}, "relaxation_volume_Å3": {"HSE06": 20.1, "DD-r²SCAN": 20.5, "r²SCAN": 20.5}, "relaxation_volume_with_the_Fermi_level_at_the_conduction_band_Å3": {"HSE06": 19.0, "DD-r²SCAN": 19.4, "r²SCAN": 19.3}, "slopes_of_the_formation_energy": {"meV_per_%_of_biaxial_strain": {"(0 0 1), (0 1 0), (1 0 0)": {"HSE06": -278, "DD-r²SCAN": -285, "r²SCAN": -276}}, "meV_per_%_of_strain_under_uniaxial_stress": {"[1 1 0], [0 1 1], [1 0 1]": {"HSE06": -83, "DD-r²SCAN": -86, "r²SCAN": -81}, "[1 -1 0], [1 0 -1], [0 1 -1]": {"HSE06": -190, "DD-r²SCAN": -194, "r²SCAN": -191}}}}, {"charge": 0, "net_spin_μB": 0, "structure_in_HSE06": {"point_group_within_0.04_Å": "3m", "in_words": "One Sc lies between the sites, with 3 As at 2.39 Å, 3 B at 2.66 Å, 1 As at 2.90 Å and 3 As at 3.09 Å. A site of B, which in the perfect crystal has 4 neighbours at a mean 2.07 Å, is empty, with 1 As at 1.88 Å and 3 As at 2.46 Å from its middle. The host's other largest moves are As by 0.42 Å, As by 0.42 Å and As by 0.42 Å.", "nearest_atoms_Å": ["Sc 0.30 0.30 -0.30", "As -1.38 -1.38 1.38", "As 1.06 1.06 1.84", "As 1.06 -1.84 -1.06", "As -1.84 1.06 -1.06", "B 2.12 2.12 0.37", "B 2.12 -0.37 -2.12", "B -0.37 2.12 -2.12", "As 0.87 0.87 -3.28", "As 3.28 0.87 -0.87", "As 0.87 3.28 -0.87"]}, "Bader_charges_and_volumes_in_HSE06": "Sc +1.54 e and 10.2 Å³", "elastic_dipole_eV": {"HSE06": [16.7, 16.7, 16.7, 7.9, 7.9, -7.9], "DD-r²SCAN": [17.0, 17.0, 17.0, 7.9, 7.9, -7.9], "r²SCAN": [16.5, 16.5, 16.5, 7.7, 7.7, -7.7]}, "relaxation_volume_Å3": {"HSE06": 18.4, "DD-r²SCAN": 18.8, "r²SCAN": 18.8}, "slopes_of_the_formation_energy": {"meV_per_%_of_biaxial_strain": {"(0 0 1), (0 1 0), (1 0 0)": {"HSE06": -254, "DD-r²SCAN": -261, "r²SCAN": -254}}, "meV_per_%_of_strain_under_uniaxial_stress": {"[1 1 0], [1 0 -1], [0 1 -1]": {"HSE06": -45, "DD-r²SCAN": -48, "r²SCAN": -47}, "[1 -1 0], [0 1 1], [1 0 1]": {"HSE06": -205, "DD-r²SCAN": -209, "r²SCAN": -204}}}}], "levels": [{"transition": "(+1/0)", "notes": ["In r²SCAN it lies outside the gap."], "above_the_valence_band_eV": {"HSE06": 0.15, "DD-r²SCAN": 0.13, "r²SCAN": -0.08}, "growth_of_its_distance_from_the_valence_band_meV_per_GPa": {"HSE06": -11, "DD-r²SCAN": -11, "r²SCAN": -10}, "growth_of_its_distance_from_the_conduction_band_meV_per_GPa": {"HSE06": 4, "DD-r²SCAN": 4, "r²SCAN": 3}}], "agreement_of_the_methods": "Each of the defect's volumes and slopes has 3 methods. Of the 11 that aren't close to zero, they agree on every sign, and their range is a median 3% of the largest size. They agree on the order of the charges' volumes.", "series_in_HSE06": {"hydrostatic_pressure": {"volume_change_%": [-1.5, 0.0, 1.5], "pressure_GPa": [2.26, 0.0, -2.11], "band_gap_eV": [1.804, 1.819, 1.834], "charge_+1": {"change_in_formation_energy_meV": [275, 0, -272], "the_same_at_the_conduction_band_meV": [260, 0, -257], "mean_distance_from_Sc_to_its_3_nearest_B_Å": [2.359, 2.367, 2.378]}, "charge_0": {"change_in_formation_energy_meV": [252, 0, -249], "mean_distance_from_Sc_to_its_3_nearest_As_Å": [2.386, 2.394, 2.402]}, "(+1/0)_above_the_valence_band_eV": [0.124, 0.147, 0.169]}, "biaxial_strain_on_(0 0 1)_unless_another_is_named": {"strain_%": [-2.0, -1.0, 0.0, 1.0, 2.0], "stress_GPa": [-7.17, -3.45, 0.0, 3.2, 6.18], "volume_change_per_unit_strain": 1.52, "band_gap_eV": [1.547, 1.685, 1.819, 1.603, 1.396], "rise_of_the_valence_top_beyond_its_mean_slope_meV": [111, 53, 0, 99, 195], "what_spin–orbit_coupling_would_add_to_that_rise_meV": [-2, -1, 0, -33, -47], "charge_+1": {"change_in_formation_energy_meV": [647, 326, 0, -182, -374], "the_same_at_the_conduction_band_meV": [375, 192, 0, -398, -797], "mean_distance_from_Sc_to_its_3_nearest_B_Å": [2.359, 2.36, 2.367, 2.378, 2.39]}, "charge_0": {"change_in_formation_energy_meV": [485, 249, 0, -260, -532], "mean_distance_from_Sc_to_its_3_nearest_As_Å": [2.377, 2.385, 2.394, 2.402, 2.411]}, "(+1/0)_above_the_valence_band_eV": [-0.016, 0.069, 0.147, 0.068, -0.011], "notes": ["At -2% and +2%, (+1/0) lies in the valence band, so the charge +1 isn't stable in the gap there, though the supercell holds it."]}, "uniaxial_stress_along_[1 1 0]_unless_another_is_named": {"strain_%": [-1.0, 0.0, 1.0], "stress_GPa": [-3.36, 0.0, 3.17], "volume_change_per_unit_strain": 0.75, "band_gap_eV": [1.709, 1.819, 1.705], "rise_of_the_valence_top_beyond_its_mean_slope_meV": [70, 0, 48], "what_spin–orbit_coupling_would_add_to_that_rise_meV": [-26, 0, -14], "charge_+1": {"direction": ["[1 1 0]", null, "[1 -1 0]"], "change_in_formation_energy_meV": [144, 0, -144], "the_same_at_the_conduction_band_meV": [34, 0, -258], "mean_distance_from_Sc_to_its_3_nearest_B_Å": [2.375, 2.367, 2.383]}, "charge_0": {"direction": ["[1 1 0]", null, "[1 -1 0]"], "change_in_formation_energy_meV": [40, 0, -209], "mean_distance_from_Sc_to_its_3_nearest_As_Å": [2.392, 2.394, 2.4]}, "(+1/0)_above_the_valence_band_eV": [0.043, 0.147, 0.082]}}, "run_times": ["r²SCAN relaxation and search for lower states of the perfect supercell, in the DFT code (256 atoms): 276 s on 16 vCPUs (AMD EPYC).", "r²SCAN relaxation, in the DFT code, 2 runs (256 atoms): 212 to 361 s each on 16 vCPUs (AMD EPYC 9755).", "HSE06 relaxation and search for lower states of the perfect supercell, in the DFT code (256 atoms): 41 s on one H200.", "HSE06 relaxation and search for lower states, in the DFT code, 2 runs (256 atoms): 47 to 48 s each on one H100.", "HSE06 relaxations and searches for lower states under strain of the perfect supercell, in the DFT code, 4 runs (256 atoms): 72 to 138 s each on one H200.", "HSE06 relaxations and searches for lower states under strain, in the DFT code, 2 runs (256 atoms): 329 to 339 s each on one H100.", "r²SCAN relaxation, in the DFT code, 2 runs (256 atoms): 232 s each on 8 vCPUs (AMD EPYC 9755).", "DD-r²SCAN relaxation and search for lower states of the perfect supercell, in the DFT code (256 atoms): 54 s on one H200.", "DD-r²SCAN relaxation and search for lower states, in the DFT code, 2 runs (256 atoms): 64 to 65 s each on one H100.", "r²SCAN relaxation and search for lower states, in the DFT code, 2 runs (256 atoms): 459 to 507 s each on 16 vCPUs (AMD EPYC 9755)."]}